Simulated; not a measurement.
{"material": "P-3m1 ZrS₂(0001) on Pnma SrCaGe(001)", "family": "junctions of semiconductors and insulators", "design": {"substrate": "SrCaGe", "film": "ZrS2", "fit": 1}, "method": "One abrupt interface between two stoichiometric slabs in vacuum, at 0 K, with the film strained to the substrate. Indices are on the axes of each space group's standard setting. Each crystal was relaxed beforehand in r²SCAN+rVV10 in VASP. The learned potential PET-MAD ranked its faces and endings, and with D3 chose the arrangement, and but for magnetic metals and some other magnets set the film's thinning and inner displacements and each slab's far face, which DFT holds as they are. r²SCAN+rVV10 in our DFT code (PAW, 480 eV, dipole correction) relaxed up to 6 Å on each side of the interface, and the same atoms of each slab alone, for up to three pairs of endings. The values are those of the pair with the highest work of separation less the cost of its two cuts, which is the potential's less what the bare slabs gain in DFT. Band edges are those of the unstrained bulk crystals in HSE06, plus any spin–orbit shift from r²SCAN in VASP, lined up by the atoms' potentials in each slab's middle, and followed to the interface along any field there.", "check_against_measurements": {"summary": "The valence offsets were compared with published measurements on 103 pairs, whatever face was measured, and the conduction offsets on 40, many of them derived from measured gaps. They were 0.91 and 0.93 eV off (root mean square). Half of the valence offsets were within 0.38 eV, but 19 missed by over 1 eV, and the worst by 3.9 eV. Sorted afterwards, those with a face that is said to be made neutral by a partly filled plane, or with a warning of a field, did no better than predicting no change, and those with a gap of over 6 eV were about 1.2 eV off. The work and the dipole are unchecked. About a fifth of the library was added after this comparison: most of its magnets, ordered alloys and semimetals, every crystal of over 24 atoms, and those with Pr, Nd or a noble gas.", "properties": {"valence offset": {"bar": "missed, with a mean error in a change of 0.92 eV, against a bar of 0.35 and 1.76 for predicting no change", "least_change_taken_as_resolved": "0.95 eV"}, "conduction offset": {"bar": "missed, with a mean error in a change of 0.70 eV, against a bar of 0.35 and 1.42 for predicting no change", "least_change_taken_as_resolved": "0.95 eV"}}}, "warnings": ["Nothing tests how far the two crystals would react in time, or whether this interface could be grown. Other faces, endings or oxygen contents can give very different values."], "caution": "Some of these results are doubtful; see the notes after them.", "substrate": {"formula": "SrCaGe", "space_group": "Pnma", "lattice_lengths_A": [8.089, 4.923, 9.116], "face": "(001)", "cells_in_the_ending": 1, "outer_planes_before_relaxing": "Sr, CaGe at 0.8 Å, CaGe at 2.5 Å", "on_the_relaxed_bare_face": "each element's outermost atom lies at a depth of 0.0 Å for Sr, 0.8 Å for Ca and 0.8 Å for Ge", "hse06_gap_eV": 0.86, "r2scan_rvv10_gap_without_spin_orbit_coupling_eV": 0.73, "spin_orbit_coupling_included": true, "bare_ionisation_energy_eV": 2.68, "bare_electron_affinity_eV": 1.82}, "film": {"formula": "ZrS2", "space_group": "P-3m1", "lattice_lengths_A": [3.678, 3.678, 5.856], "face": "(0001)", "cells_in_the_ending": 1, "outer_planes_before_relaxing": "S, Zr at 1.4 Å, S at 2.9 Å", "on_the_relaxed_bare_face": "each element's outermost atom lies at a depth of 0.0 Å for S and 1.5 Å for Zr", "note": "The lattice lengths are the unstrained crystal's, and the bare levels the strained film's.", "hse06_gap_eV": 1.67, "r2scan_rvv10_gap_without_spin_orbit_coupling_eV": 1.17, "spin_orbit_coupling_included": true, "bare_ionisation_energy_eV": 6.81, "bare_electron_affinity_eV": 5.14}, "fit": "7 cells of ZrS₂(0001) on 2 of SrCaGe(001), with [1-540] along [1-10], in 79.6 Å² and 144 atoms; the film is strained by +1.2% and −4.0% in the plane and +1.5% along its normal", "values": {"valence_offset_eV": -1.12, "conduction_offset_eV": -0.3, "work_of_separation_J_per_m2": 1.11, "shortest_distance_across_A": 2.81, "interface_dipole_eV": 3.01, "alignment": "staggered (type II), with the lower conduction edge in ZrS₂ and the higher valence edge in SrCaGe"}, "standard_errors": {}, "definitions": {"valence_offset_eV": "The film's valence edge less the substrate's.", "conduction_offset_eV": "The film's conduction edge less the substrate's.", "work_of_separation_J_per_m2": "The energy to part the interface into two relaxed slabs, with the film still strained.", "shortest_distance_across_A": "The shortest distance between an atom of the substrate and one of the film.", "interface_dipole_eV": "How far joining raises the film's levels against the substrate's, from where a common vacuum level puts them."}, "search": ["the learned potential PET-MAD, with D3's dispersion, relaxed 32 placings, and has a work of separation of 1.28 J/m² for this one", "SrCaGe ends, before relaxing and in one cell of its face, in Sr, CaGe at 0.8 Å, CaGe at 2.5 Å", "ZrS₂ ends, before relaxing and in one cell of its face, in S, Zr at 1.4 Å, S at 2.9 Å"], "other_endings": [], "bonding": "shortest distance across 2.81 Å (S–Ca, the film's atom first); contacts within 1.17 times their covalent radii and 0.7 Å of both atoms' shortest: S–Ca 5.0 per nm² at 2.81–3.23 Å, S–Sr 7.5 per nm² at 2.84–3.25 Å", "structure": {"cell_A": [[4.923, 8.089, 0.0], [-4.923, 8.089, 0.0], [0.0, 0.0, 57.6]], "symbols": "Sr Ge Ca Ca Ge Sr Sr Ge Ca Ca Ge Sr Sr Ge Ca Ca Ge Sr Sr Ge Ca Ca Ge Sr Sr Ge Ca Ca Ge Sr Sr Ge Ca Ca Ge Sr Sr Ge Ca Ca Ge Sr Sr Ge Ca Ca Ge Sr Sr Ge Ca Ca Ge Sr Sr Ge Ca Ca Ge Sr S Zr S S Zr S S Zr S S Zr S S Zr S S Zr S S Zr S S Zr S S Zr S S Zr S S Zr S S Zr S S Zr S S Zr S S Zr S S Zr S S Zr S S Zr S S Zr S S Zr S S Zr S S Zr S S Zr S S Zr S S Zr S S Zr S S Zr S S Zr S", "substrate_atoms": 60, "positions_from_the_learned_potential_A": [[-1.23, 11.81, 6.7], [-3.69, 10.06, 7.54], [1.23, 7.1, 7.52], [-1.23, 9.22, 9.0], [3.69, 6.14, 9.14], [1.23, 3.94, 9.94], [1.23, 7.97, 11.21], [-1.23, 10.25, 11.89], [-1.23, 13.33, 12.18], [1.23, 2.85, 13.54], [1.23, 5.93, 13.83], [-1.23, 8.26, 14.49], [-1.23, 12.31, 15.79], [-3.69, 9.98, 16.45], [1.23, 6.89, 16.74], [-1.23, 9.28, 18.09], [3.69, 6.2, 18.38], [1.23, 3.87, 19.05], [1.23, 7.91, 20.34], [-1.23, 10.25, 21.01], [-1.23, 13.33, 21.3], [1.23, 2.85, 22.65], [1.23, 5.93, 22.94], [-1.23, 8.23, 23.83], [-1.22, 12.11, 24.97], [-3.73, 10.02, 25.63], [1.27, 6.98, 25.82], [-1.21, 9.08, 27.86], [3.67, 6.08, 27.12], [1.04, 4.18, 28.08], [-1.23, 3.72, 6.7], [1.23, 10.06, 7.54], [-3.7, 7.1, 7.52], [3.69, 9.22, 9.0], [-1.24, 6.14, 9.14], [1.23, 12.03, 9.94], [-3.69, 7.97, 11.21], [-1.23, 2.16, 11.89], [-1.23, 5.24, 12.18], [1.23, 10.94, 13.54], [1.23, 14.02, 13.83], [3.69, 8.26, 14.49], [-1.23, 4.22, 15.79], [1.23, 9.98, 16.45], [-3.69, 6.89, 16.74], [3.69, 9.28, 18.09], [-1.23, 6.2, 18.38], [1.23, 11.96, 19.05], [-3.69, 7.91, 20.34], [-1.23, 2.16, 21.01], [-1.23, 5.24, 21.3], [1.23, 10.94, 22.65], [1.23, 14.02, 22.94], [3.69, 8.23, 23.71], [-1.25, 4.1, 24.88], [1.26, 10.03, 25.69], [-3.74, 6.99, 25.82], [3.7, 9.01, 27.58], [-1.23, 6.25, 26.95], [1.37, 12.47, 28.2], [1.31, 12.67, 50.9], [-2.18, 6.11, 49.43], [-1.45, 4.17, 47.98], [1.38, 12.61, 45.06], [-2.12, 6.05, 43.59], [-1.4, 4.11, 42.12], [1.38, 12.61, 39.11], [-2.12, 6.05, 37.65], [-1.4, 4.11, 36.18], [1.48, 12.56, 33.28], [-2.04, 6.02, 31.81], [-1.28, 4.03, 30.25], [-0.8, 2.27, 50.9], [0.63, 3.79, 49.43], [-3.56, 9.95, 47.98], [-0.73, 2.21, 45.06], [0.7, 3.74, 43.59], [-3.51, 9.89, 42.12], [-0.73, 2.21, 39.11], [0.7, 3.74, 37.65], [-3.51, 9.89, 36.18], [-0.66, 2.15, 33.28], [0.8, 3.69, 31.89], [-3.41, 9.88, 30.2], [0.61, 9.21, 50.9], [2.04, 10.73, 49.43], [2.77, 8.79, 47.98], [0.67, 9.15, 45.06], [2.1, 10.67, 43.59], [2.82, 8.73, 42.12], [0.67, 9.15, 39.11], [2.1, 10.67, 37.65], [2.82, 8.73, 36.18], [0.75, 9.13, 33.29], [2.2, 10.61, 31.85], [2.88, 8.68, 30.29], [3.42, 6.9, 50.9], [-0.07, 0.33, 49.43], [0.66, 14.57, 47.98], [3.49, 6.84, 45.06], [-0.01, 0.27, 43.59], [0.71, 14.51, 42.12], [3.49, 6.84, 39.11], [-0.01, 0.27, 37.65], [0.71, 14.51, 36.18], [3.57, 6.82, 33.28], [0.08, 0.22, 31.8], [0.77, 14.47, 30.31], [-0.09, 5.74, 50.9], [1.34, 7.26, 49.43], [2.06, 5.33, 47.98], [-0.03, 5.68, 45.06], [1.4, 7.21, 43.59], [2.12, 5.27, 42.12], [-0.03, 5.68, 39.11], [1.4, 7.21, 37.65], [2.12, 5.27, 36.18], [0.02, 5.63, 33.28], [1.45, 7.17, 31.87], [2.25, 5.25, 30.41], [-2.2, 11.52, 50.9], [-0.77, 13.04, 49.43], [-0.05, 11.1, 47.98], [-2.14, 11.46, 45.06], [-0.71, 12.99, 43.59], [0.01, 11.04, 42.12], [-2.14, 11.46, 39.11], [-0.71, 12.99, 37.65], [0.01, 11.04, 36.18], [-2.06, 11.4, 33.31], [-0.62, 12.95, 31.9], [0.04, 10.96, 30.28], [-2.9, 8.05, 50.9], [-1.48, 9.57, 49.43], [-0.75, 7.64, 47.98], [-2.84, 7.99, 45.06], [-1.41, 9.52, 43.59], [-0.69, 7.58, 42.12], [-2.84, 7.99, 39.11], [-1.41, 9.52, 37.65], [-0.69, 7.58, 36.18], [-2.79, 7.94, 33.26], [-1.34, 9.45, 31.85], [-0.6, 7.53, 30.3]], "relaxed_positions_A": [[-1.23, 11.81, 6.7], [-3.69, 10.06, 7.54], [1.23, 7.1, 7.52], [-1.23, 9.22, 9.0], [3.69, 6.14, 9.14], [1.23, 3.94, 9.94], [1.23, 7.97, 11.21], [-1.23, 10.25, 11.89], [-1.23, 13.33, 12.18], [1.23, 2.85, 13.54], [1.23, 5.93, 13.83], [-1.23, 8.26, 14.49], [-1.23, 12.31, 15.79], [-3.69, 9.98, 16.45], [1.23, 6.89, 16.74], [-1.23, 9.28, 18.09], [3.69, 6.2, 18.38], [1.23, 3.87, 19.05], [1.23, 7.91, 20.34], [-1.23, 10.25, 21.01], [-1.23, 13.33, 21.3], [1.23, 2.85, 22.65], [1.23, 5.93, 22.94], [-1.24, 8.24, 23.76], [-1.23, 12.12, 24.95], [-3.75, 10.01, 25.63], [1.27, 7.02, 25.81], [-1.24, 9.09, 27.93], [3.66, 6.05, 27.16], [1.04, 4.18, 28.05], [-1.23, 3.72, 6.7], [1.23, 10.06, 7.54], [-3.7, 7.1, 7.52], [3.69, 9.22, 9.0], [-1.24, 6.14, 9.14], [1.23, 12.03, 9.94], [-3.69, 7.97, 11.21], [-1.23, 2.16, 11.89], [-1.23, 5.24, 12.18], [1.23, 10.94, 13.54], [1.23, 14.02, 13.83], [3.69, 8.26, 14.49], [-1.23, 4.22, 15.79], [1.23, 9.98, 16.45], [-3.69, 6.89, 16.74], [3.69, 9.28, 18.09], [-1.23, 6.2, 18.38], [1.23, 11.96, 19.05], [-3.69, 7.91, 20.34], [-1.23, 2.16, 21.01], [-1.23, 5.24, 21.3], [1.23, 10.94, 22.65], [1.23, 14.02, 22.94], [3.7, 8.25, 23.65], [-1.25, 4.13, 24.86], [1.28, 10.05, 25.69], [-3.75, 6.99, 25.81], [3.71, 9.02, 27.6], [-1.23, 6.27, 27.01], [1.37, 12.48, 28.2], [1.31, 12.67, 50.93], [-2.18, 6.1, 49.46], [-1.46, 4.17, 48.0], [1.37, 12.61, 45.08], [-2.12, 6.05, 43.62], [-1.4, 4.11, 42.15], [1.37, 12.61, 39.14], [-2.12, 6.05, 37.67], [-1.4, 4.11, 36.21], [1.49, 12.54, 33.24], [-2.04, 6.0, 31.77], [-1.28, 4.02, 30.21], [-0.8, 2.27, 50.93], [0.63, 3.79, 49.46], [-3.57, 9.95, 48.0], [-0.74, 2.21, 45.08], [0.69, 3.74, 43.62], [-3.51, 9.89, 42.15], [-0.74, 2.21, 39.14], [0.69, 3.74, 37.67], [-3.51, 9.89, 36.21], [-0.65, 2.15, 33.24], [0.82, 3.69, 31.83], [-3.41, 9.85, 30.17], [0.61, 9.2, 50.93], [2.04, 10.72, 49.46], [2.76, 8.79, 48.0], [0.67, 9.14, 45.08], [2.1, 10.67, 43.62], [2.82, 8.73, 42.15], [0.67, 9.14, 39.14], [2.1, 10.67, 37.67], [2.82, 8.73, 36.21], [0.75, 9.12, 33.27], [2.21, 10.59, 31.8], [2.88, 8.65, 30.26], [3.42, 6.89, 50.93], [-0.07, 0.32, 49.46], [0.65, 14.57, 48.0], [3.48, 6.83, 45.08], [-0.01, 0.27, 43.62], [0.71, 14.51, 42.15], [3.48, 6.83, 39.14], [-0.01, 0.27, 37.67], [0.71, 14.51, 36.21], [3.57, 6.8, 33.27], [0.08, 0.21, 31.78], [0.77, 14.46, 30.29], [-0.09, 5.74, 50.93], [1.33, 7.26, 49.46], [2.06, 5.32, 48.0], [-0.03, 5.68, 45.08], [1.4, 7.2, 43.62], [2.12, 5.26, 42.15], [-0.03, 5.68, 39.14], [1.4, 7.2, 37.67], [2.12, 5.26, 36.21], [0.01, 5.61, 33.26], [1.46, 7.15, 31.84], [2.27, 5.25, 30.36], [-2.2, 11.52, 50.93], [-0.78, 13.04, 49.46], [-0.05, 11.1, 48.0], [-2.14, 11.45, 45.08], [-0.71, 12.98, 43.62], [0.01, 11.04, 42.15], [-2.14, 11.45, 39.14], [-0.71, 12.98, 37.67], [0.01, 11.04, 36.21], [-2.06, 11.37, 33.28], [-0.61, 12.94, 31.87], [0.05, 10.94, 30.25], [-2.91, 8.05, 50.93], [-1.48, 9.57, 49.46], [-0.75, 7.64, 48.0], [-2.84, 7.99, 45.08], [-1.42, 9.52, 43.62], [-0.7, 7.57, 42.15], [-2.84, 7.99, 39.14], [-1.42, 9.52, 37.67], [-0.7, 7.57, 36.21], [-2.78, 7.93, 33.24], [-1.33, 9.41, 31.81], [-0.6, 7.49, 30.26]], "largest_force_eV_per_A": 0.016}, "notes_on_the_results": {"warnings": ["The joined cell has next to no gap in r²SCAN, so the offsets depend on how the states there are filled."]}, "run_times": ["structure search with the learned potential PET-MAD and D3 (144 atoms): 228 s on 16 vCPUs (AMD EPYC).", "r²SCAN+rVV10 potentials and edges of a bulk crystal in our DFT code, 2 runs (3 to 12 atoms): 11 to 16 s each on 16 vCPUs (AMD EPYC, Intel Xeon).", "HSE06 band edges of a bulk crystal in our DFT code, 2 runs (3 to 12 atoms): 8 to 9 s each on 16 vCPUs (AMD EPYC).", "r²SCAN+rVV10 relaxation of a slab in our DFT code, 3 runs (60 to 144 atoms): 34 to 427 s each on 16 vCPUs (AMD EPYC, Intel Xeon).", "r²SCAN+rVV10 single point of a slab in our DFT code (144 atoms): 334 s on 60 vCPUs (Intel Xeon).", "r²SCAN+rVV10 single point of a slab in our DFT code, 2 runs (60 to 84 atoms): 68 to 87 s each on 16 vCPUs (AMD EPYC)."]}